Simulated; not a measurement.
{"series": "Core-level shifts of the host's atoms around an interstitial guest next to an interstitial H in wurtzite GaN", "what_changes": "the guest and the charge, and with them at times the shape or the kind of site", "about": "These values are gathered from the members' own records, and the series may have further members that aren't given here. A pair of members is compared in the methods that have both. The methods disagree on it if two put it in opposite orders, each by more than any stated margin, and it's otherwise too close to tell if one is within that margin. Signs are counted likewise. A percentage is null where the mean size is within the margin. Agreement between methods doesn't show that they're right.", "quantities": [{"quantity": "the Ga 2p shift of the defect's own Ga, or else of the one whose bonds it changes most, or if our count of bonds finds none, of the one within 5.5 Å that has the largest initial-state shift, against its own site in the perfect crystal (or, if it's on none, the mean of the sites), in eV", "methods_and_checks": ["Each is a ΔSCF shift in VASP, with a whole core hole, on r²SCAN's structure in a cell of 156 sites, and is positive for a higher binding energy. A small v is a vacancy. This method missed its lab check: r²SCAN's shifts of hosts' atoms were a mean 56% off those measured for the same bonds at surfaces, at interfaces and in films, mostly too large at charged defects and too small at neutral ones, and its shifts of guests were 89% off. That of Si–H in silicon had the wrong sign, and no metal's line was checked."], "members": [{"member": "F_i–H_i(0)", "note": "The Ga is on or near a site of its own, 1.9 Å from the nearest part of the defect, and has 3 N at 1.91 to 1.93 Å and 1 F at 1.94 Å.", "r²SCAN": 0.64, "HSE06": 0.66, "PBEsol": 0.57}, {"member": "H_i–H_i(0)", "note": "The Ga is on or near a site of its own, 1.9 Å from the nearest part of the defect, and has 4 N at 1.93 to 1.99 Å. It was chosen for its initial-state shift.", "r²SCAN": 0.08, "HSE06": 0.08, "PBEsol": 0.06}], "agreement": {"margin": 0.1, "all methods": {"on_each_member's_sign": {"agree": 1, "disagree": 0, "too_close_to_tell": 1}, "on_each_pair's_order": {"agree": 1, "disagree": 0}}, "HSE06 against r²SCAN": {"on_each_member's_sign": {"agree": 1, "disagree": 0, "too_close_to_tell": 1}, "on_each_pair's_order": {"agree": 1, "disagree": 0}, "mean_difference": 0.01, "mean_absolute_difference_as_percent_of_the_mean_size": 2.8, "mean_absolute_difference_in_changes_between_members_as_percent_of_their_mean_size": 3.6}, "PBEsol against r²SCAN": {"on_each_member's_sign": {"agree": 1, "disagree": 0, "too_close_to_tell": 1}, "on_each_pair's_order": {"agree": 1, "disagree": 0}, "mean_difference": -0.045, "mean_absolute_difference_as_percent_of_the_mean_size": 12.5, "mean_absolute_difference_in_changes_between_members_as_percent_of_their_mean_size": 8.9}}}, {"quantity": "the N 1s shift of any N that is bonded to H, or else of the defect's own N, or else of the one whose bonds it changes most, or if our count of bonds finds none, of the one within 5.5 Å that has the largest initial-state shift, against its own site in the perfect crystal (or, if it's on none, the mean of the sites), in eV", "methods_and_checks": ["Each is a ΔSCF shift in VASP, with a whole core hole, on r²SCAN's structure in a cell of 156 sites, and is positive for a higher binding energy. A small v is a vacancy. This method missed its lab check: r²SCAN's shifts of hosts' atoms were a mean 56% off those measured for the same bonds at surfaces, at interfaces and in films, mostly too large at charged defects and too small at neutral ones, and its shifts of guests were 89% off. That of Si–H in silicon had the wrong sign, and no metal's line was checked."], "members": [{"member": "F_i–H_i(0)", "note": "The N is on or near a site of its own, 1.0 Å from the nearest part of the defect, and has 1 H at 1.01 Å, 3 Ga at 1.89 to 1.97 Å and 1 F at 2.31 Å. Another N's initial-state shift in r²SCAN is the other way, -0.29 eV against this one's +0.03.", "r²SCAN": 0.51, "HSE06": 0.49, "PBEsol": 0.4}, {"member": "H_i–H_i(0)", "note": "The N is on or near a site of its own, 2.2 Å from the nearest part of the defect, and has 4 Ga at 1.94 to 1.98 Å. It was chosen for its initial-state shift.", "r²SCAN": -0.1, "HSE06": -0.1, "PBEsol": -0.09}], "agreement": {"margin": 0.1, "all methods": {"on_each_member's_sign": {"agree": 1, "disagree": 0, "too_close_to_tell": 1}, "on_each_pair's_order": {"agree": 1, "disagree": 0}}, "HSE06 against r²SCAN": {"on_each_member's_sign": {"agree": 1, "disagree": 0, "too_close_to_tell": 1}, "on_each_pair's_order": {"agree": 1, "disagree": 0}, "mean_difference": -0.01, "mean_absolute_difference_as_percent_of_the_mean_size": 3.3, "mean_absolute_difference_in_changes_between_members_as_percent_of_their_mean_size": 3.3}, "PBEsol against r²SCAN": {"on_each_member's_sign": {"agree": 1, "disagree": 0, "too_close_to_tell": 1}, "on_each_pair's_order": {"agree": 1, "disagree": 0}, "mean_difference": -0.05, "mean_absolute_difference_as_percent_of_the_mean_size": 19.7, "mean_absolute_difference_in_changes_between_members_as_percent_of_their_mean_size": 19.7}}}]}